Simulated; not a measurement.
{"series": "Selective deposition: Ru(tmm)(CO)₃ [tricarbonyl(trimethylenemethane)ruthenium] on a layer of nPrCOOH [butanoic acid] on each surface", "what_changes": "the surface", "about": "These values are gathered from the members' own records, and the series may have further members that aren't given here. A pair of members is compared in the methods that have both. The methods disagree on it if two put it in opposite orders, each by more than any stated margin, and it's otherwise too close to tell if one is within that margin. Signs are counted likewise. A percentage is null where the mean size is within the margin. Agreement between methods doesn't show that they're right.", "quantities": [{"quantity": "the whole precursor's adsorption energy on the full layer, in eV", "methods_and_checks": ["Plane-wave PAW DFT on slabs in the DFT code. Learned potentials proposed the structures, r²SCAN+rVV10 converged them, and any other method is a single point on those. Energies have no zero-point terms. Each member has the fastest of its searched reactions, by transition-state theory at 250 °C and 10 Pa, so the sort can change along the series. A product can fall back until its by-product leaves, or until a further step uses it up, which is assumed to take a second. An H atom that splits off an arriving molecule on a metal is assumed not to return. The layer is one packing in a small periodic cell, on an ideal slab, and a missing molecule repeats in every cell. A real layer has a range of gaps, and boundaries and dirt, and can spread aside to make room. A co-reactant can also change it, as by hydrolysing a silane's remaining ligands. So these numbers don't say whether a real film grows. No barrier in a layer has been checked against a measurement. Forty cases on layers were searched again, from another seed and with twice the effort. In r²SCAN+rVV10, 76 bound states moved by 0.06 eV on average (5% of the binding), and three were lower by 0.2 to 0.9 eV. 126 reactions' tops moved by 0.15 eV (13% of their mean distance from the gas's level): 12 were lower by 0.2 to 1.3 eV, and 14 higher by 0.2 to 1.0. So the fastest rate at 250 °C moved over a hundredfold on 17 of 75 faces. Both searches share their potentials and their rules for sites, and can miss the same path. These are calculated steps on ideal slabs, and no forecast of whether or where a film grows, even where the methods agree. A rule that we built on such steps called 22 of 50 published cases of selective deposition rightly (44%), where always saying “no selectivity” gets 25."], "members": [{"member": "amorphous SiO₂ with 4.1 OH per nm²", "r²SCAN+rVV10": -0.7, "rev-vdW-DF2": -0.63, "optB88-vdW": -0.94, "HSE06-D3(BJ)": -0.69, "ωB97M-V": -0.75}, {"member": "amorphous Si₃N₄ with 4.3 NH₂ and 4.3 NH per nm²", "r²SCAN+rVV10": -0.56, "rev-vdW-DF2": -0.51, "optB88-vdW": -0.77, "HSE06-D3(BJ)": -0.63, "ωB97M-V": -0.62}, {"member": "bare TiN(100)", "r²SCAN+rVV10": -0.47, "rev-vdW-DF2": -0.37, "optB88-vdW": -0.61}, {"member": "methylated amorphous SiO₂ (a model of SiOCH), with 2.8 Si–CH₃ and 1.4 OH per nm²", "r²SCAN+rVV10": -0.57, "rev-vdW-DF2": -0.48, "optB88-vdW": -0.73, "HSE06-D3(BJ)": -0.63, "ωB97M-V": -0.59}]}, {"quantity": "the energy of the fastest reaction's top on the full layer, from the reactants, in eV"}, {"quantity": "the whole precursor's adsorption energy on the layer with one molecule missing, in eV", "methods_and_checks": ["Plane-wave PAW DFT on slabs in the DFT code. Learned potentials proposed the structures, r²SCAN+rVV10 converged them, and any other method is a single point on those. Energies have no zero-point terms. Each member has the fastest of its searched reactions, by transition-state theory at 250 °C and 10 Pa, so the sort can change along the series. A product can fall back until its by-product leaves, or until a further step uses it up, which is assumed to take a second. An H atom that splits off an arriving molecule on a metal is assumed not to return. The layer is one packing in a small periodic cell, on an ideal slab, and a missing molecule repeats in every cell. A real layer has a range of gaps, and boundaries and dirt, and can spread aside to make room. A co-reactant can also change it, as by hydrolysing a silane's remaining ligands. So these numbers don't say whether a real film grows. No barrier in a layer has been checked against a measurement. Forty cases on layers were searched again, from another seed and with twice the effort. In r²SCAN+rVV10, 76 bound states moved by 0.06 eV on average (5% of the binding), and three were lower by 0.2 to 0.9 eV. 126 reactions' tops moved by 0.15 eV (13% of their mean distance from the gas's level): 12 were lower by 0.2 to 1.3 eV, and 14 higher by 0.2 to 1.0. So the fastest rate at 250 °C moved over a hundredfold on 17 of 75 faces. Both searches share their potentials and their rules for sites, and can miss the same path. These are calculated steps on ideal slabs, and no forecast of whether or where a film grows, even where the methods agree. A rule that we built on such steps called 22 of 50 published cases of selective deposition rightly (44%), where always saying “no selectivity” gets 25."], "members": [{"member": "amorphous SiO₂ with 4.1 OH per nm²", "r²SCAN+rVV10": -0.63, "rev-vdW-DF2": -0.54, "optB88-vdW": -0.8, "HSE06-D3(BJ)": -0.62, "ωB97M-V": -0.66}, {"member": "amorphous Si₃N₄ with 4.3 NH₂ and 4.3 NH per nm²", "r²SCAN+rVV10": -0.6, "rev-vdW-DF2": -0.54, "optB88-vdW": -0.77, "HSE06-D3(BJ)": -0.61, "ωB97M-V": -0.66}, {"member": "bare TiN(100)", "r²SCAN+rVV10": -0.39, "rev-vdW-DF2": -0.33, "optB88-vdW": -0.54}]}, {"quantity": "the energy of the fastest reaction's top on the layer with one molecule missing, from the reactants, in eV"}]}